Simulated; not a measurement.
{"material": "F-43m InAs(100) on P4/nmm LaOF(100)", "family": "junctions of semiconductors and insulators", "design": {"substrate": "LaOF", "film": "InAs", "fit": 1}, "method": "One abrupt interface between two stoichiometric slabs in vacuum, at 0 K, with the film strained to the substrate. Indices are on the axes of each space group's standard setting. Each crystal was relaxed beforehand in r²SCAN+rVV10 in VASP. The learned potential PET-MAD ranked its faces and endings, and with D3 chose the arrangement, and but for magnetic metals and some other magnets set the film's thinning and inner displacements and each slab's far face, which DFT holds as they are. r²SCAN+rVV10 in our DFT code (PAW, 480 eV, dipole correction) relaxed up to 6 Å on each side of the interface, and the same atoms of each slab alone, for up to three pairs of endings. The values are those of the pair with the highest work of separation less the cost of its two cuts, which is the potential's less what the bare slabs gain in DFT. Band edges are those of the unstrained bulk crystals in HSE06, plus any spin–orbit shift from r²SCAN in VASP, lined up by the atoms' potentials in each slab's middle, and followed to the interface along any field there.", "check_against_measurements": {"summary": "The valence offsets were compared with published measurements on 103 pairs, whatever face was measured, and the conduction offsets on 40, many of them derived from measured gaps. They were 0.91 and 0.93 eV off (root mean square). Half of the valence offsets were within 0.38 eV, but 19 missed by over 1 eV, and the worst by 3.9 eV. Sorted afterwards, those with a face that is said to be made neutral by a partly filled plane, or with a warning of a field, did no better than predicting no change, and those with a gap of over 6 eV were about 1.2 eV off. The work and the dipole are unchecked. About a fifth of the library was added after this comparison: most of its magnets, ordered alloys and semimetals, every crystal of over 24 atoms, and those with Pr, Nd or a noble gas.", "properties": {"valence offset": {"bar": "missed, with a mean error in a change of 0.92 eV, against a bar of 0.35 and 1.76 for predicting no change", "least_change_taken_as_resolved": "0.95 eV"}, "conduction offset": {"bar": "missed, with a mean error in a change of 0.70 eV, against a bar of 0.35 and 1.42 for predicting no change", "least_change_taken_as_resolved": "0.95 eV"}}}, "known_limit": "Our DFT code often warns that a k-mesh, which is shifted off Γ, lacks the crystal's symmetry. For 107 bulk crystals with that warning, the HSE06 gaps were within 0.1 eV of VASP's. Its effect on the slabs is untested.", "warnings": ["Nothing tests how far the two crystals would react in time, or whether this interface could be grown. Other faces, endings or oxygen contents can give very different values."], "caution": "Some of these results are doubtful; see the notes after them.", "substrate": {"formula": "LaOF", "space_group": "P4/nmm", "lattice_lengths_A": [4.059, 4.059, 5.797], "face": "(100)", "cells_in_the_ending": 1, "outer_planes_before_relaxing": "LaOF, LaOF at 2.0 Å", "on_the_relaxed_bare_face": "each element's outermost atom lies at a depth of 0.0 Å for O, 0.1 Å for F and 0.1 Å for La", "hse06_gap_eV": 6.39, "r2scan_rvv10_gap_without_spin_orbit_coupling_eV": 5.02, "spin_orbit_coupling_included": true, "bare_ionisation_energy_eV": 5.82, "bare_electron_affinity_eV": -0.57}, "film": {"formula": "InAs", "space_group": "F-43m", "lattice_lengths_A": [6.088, 6.088, 6.088], "face": "(100)", "cells_in_the_ending": 2, "outer_planes_before_relaxing": "In, As₂ at 1.5 Å", "on_the_relaxed_bare_face": "each element's outermost atom lies at a depth of 0.0 Å for In and 0.2 Å for As", "note": "The lattice lengths are the unstrained crystal's, and the bare levels the strained film's.", "hse06_gap_eV": 0.29, "r2scan_rvv10_gap_without_spin_orbit_coupling_eV": 0.12, "spin_orbit_coupling_included": true, "bare_ionisation_energy_eV": 4.67, "bare_electron_affinity_eV": 4.38}, "fit": "4 cells of InAs(100) on 3 of LaOF(100), with [010] along [001], in 70.6 Å² and 145 atoms; the film is strained by +0.0% and −4.8% in the plane and +2.9% along its normal", "values": {"valence_offset_eV": 3.22, "conduction_offset_eV": -2.88, "work_of_separation_J_per_m2": 0.92, "shortest_distance_across_A": 2.15, "interface_dipole_eV": 2.07, "alignment": "straddling (type I), with the lower conduction edge in InAs and the higher valence edge in InAs"}, "standard_errors": {}, "definitions": {"valence_offset_eV": "The film's valence edge less the substrate's.", "conduction_offset_eV": "The film's conduction edge less the substrate's.", "work_of_separation_J_per_m2": "The energy to part the interface into two relaxed slabs, with the film still strained.", "shortest_distance_across_A": "The shortest distance between an atom of the substrate and one of the film.", "interface_dipole_eV": "How far joining raises the film's levels against the substrate's, from where a common vacuum level puts them."}, "search": ["the learned potential PET-MAD, with D3's dispersion, relaxed 32 placings of 2 pairs of endings, and has a work of separation of 0.96 J/m² for this one", "LaOF ends, before relaxing and in one cell of its face, in LaOF, LaOF at 2.0 Å", "InAs(100) is made neutral by a partly filled outer plane, and ends, before relaxing and in 2 cells of its face, in In, As₂ at 1.5 Å"], "other_endings": ["in the same DFT with InAs ending in As, In₂ at 1.5 Å, which ranks 0.73 J/m² behind: valence offset +3.43 eV, conduction offset −2.67 eV, dipole +2.70 eV and work of separation 0.55 J/m², with a bare ionisation energy of 5.09 eV for InAs and As–O nearest across (its joined cell's furthest atom, of As, moved 1.13 Å; less sure, for a rearranged bare slab)"], "bonding": "shortest distance across 2.15 Å (In–O, the film's atom first); contacts within 1.17 times their covalent radii and 0.7 Å of both atoms' shortest: In–O 2.8 per nm² at 2.15–2.18 Å, As–La 5.7 per nm² at 3.16–3.42 Å", "structure": {"cell_A": [[0.0, 5.797, 0.0], [-12.176, 0.0, 0.0], [0.0, 0.0, 56.0]], "symbols": "La O F La O F La O F La O F La O F La O F La O F La O F La O F La O F La O F La O F La O F La O F La O F La O F La O F La O F La O F La O F La O F La O F La O F La O F La O F La O F La O F In As As In In As As In In As As In In As As In In As As In In As As In In As As In In As As In In As As In In As As In In As As In In As As In In As As In In As As In In As As In In As As In", "substrate_atoms": 81, "positions_from_the_learned_potential_A": [[-6.09, 1.3, 7.46], [-8.11, 0.12, 7.37], [-8.11, 2.89, 7.44], [-8.12, 4.57, 9.3], [-6.09, 0.05, 9.37], [-6.09, 2.91, 9.39], [-6.09, 1.25, 11.46], [-8.12, 5.79, 11.42], [-8.12, 2.9, 11.42], [-8.12, 4.54, 13.46], [-6.09, 0.0, 13.46], [-6.09, 2.9, 13.46], [-6.09, 1.25, 15.49], [-8.12, 0.0, 15.49], [-8.12, 2.9, 15.49], [-8.12, 4.54, 17.52], [-6.09, 0.0, 17.52], [-6.09, 2.9, 17.52], [-6.08, 1.25, 19.52], [-8.14, 0.02, 19.54], [-8.08, 2.89, 19.53], [-8.11, 4.57, 21.58], [-6.05, 0.02, 21.52], [-6.03, 2.9, 21.62], [-6.21, 1.31, 23.52], [-8.09, 0.16, 23.39], [-8.17, 2.89, 23.4], [-2.03, 1.3, 7.46], [-4.05, 0.12, 7.37], [-4.05, 2.89, 7.44], [-4.06, 4.57, 9.3], [-2.03, 0.05, 9.37], [-2.03, 2.91, 9.39], [-2.03, 1.25, 11.46], [-4.06, 5.79, 11.42], [-4.06, 2.9, 11.42], [-4.06, 4.54, 13.46], [-2.03, 0.0, 13.46], [-2.03, 2.9, 13.46], [-2.03, 1.25, 15.49], [-4.06, 0.0, 15.49], [-4.06, 2.9, 15.49], [-4.06, 4.54, 17.52], [-2.03, 0.0, 17.52], [-2.03, 2.9, 17.52], [-2.03, 1.25, 19.56], [-4.01, 5.78, 19.58], [-4.07, 2.9, 19.55], [-4.06, 4.55, 21.61], [-2.0, 0.02, 21.75], [-2.12, 2.88, 21.58], [-1.98, 1.2, 23.72], [-4.23, 5.73, 23.71], [-3.88, 2.88, 23.75], [-10.15, 1.3, 7.46], [-12.17, 0.12, 7.37], [-12.17, 2.89, 7.44], [-0.0, 4.57, 9.3], [-10.15, 0.05, 9.37], [-10.15, 2.91, 9.39], [-10.15, 1.25, 11.46], [-0.0, 5.79, 11.42], [-12.18, 2.9, 11.42], [0.0, 4.54, 13.46], [-10.15, 0.0, 13.46], [-10.15, 2.9, 13.46], [-10.15, 1.25, 15.49], [0.0, 0.0, 15.49], [0.0, 2.9, 15.49], [0.0, 4.54, 17.52], [-10.15, 0.0, 17.52], [-10.15, 2.9, 17.52], [-10.16, 1.25, 19.53], [-0.03, 5.78, 19.57], [-0.02, 2.9, 19.58], [-0.0, 4.51, 21.62], [-10.22, 0.03, 21.6], [-10.11, 2.92, 21.5], [-10.06, 1.31, 23.51], [-12.07, 5.66, 23.89], [-0.02, 2.59, 23.17], [-1.68, 1.54, 48.63], [-5.98, 5.6, 48.47], [-3.46, 3.28, 48.47], [-1.68, 4.43, 46.81], [-4.72, 1.54, 46.86], [-6.24, 2.97, 45.25], [-3.2, 0.11, 45.25], [-7.77, 1.54, 43.69], [-4.72, 4.44, 43.69], [-6.24, 0.09, 42.13], [-3.2, 2.99, 42.13], [-7.77, 4.44, 40.56], [-4.72, 1.54, 40.56], [-6.24, 2.99, 38.99], [-3.2, 0.09, 38.99], [-1.68, 1.54, 37.43], [-4.72, 4.44, 37.43], [-6.24, 0.09, 35.86], [-3.2, 2.99, 35.86], [-7.77, 4.44, 34.29], [-4.72, 1.54, 34.29], [-6.24, 2.99, 32.73], [-3.2, 0.09, 32.73], [-1.68, 1.54, 31.16], [-4.72, 4.44, 31.16], [-6.26, 0.08, 29.56], [-3.24, 2.95, 29.65], [-1.65, 4.35, 28.18], [-4.72, 1.55, 28.02], [-6.3, 2.89, 26.33], [-2.81, 0.3, 26.63], [-4.41, 4.48, 25.47], [-7.77, 1.54, 48.63], [-12.07, 5.6, 48.47], [-9.54, 3.28, 48.47], [-7.76, 4.43, 46.81], [-10.81, 1.54, 46.86], [-0.15, 2.97, 45.25], [-9.29, 0.11, 45.25], [-1.68, 1.54, 43.69], [-10.81, 4.44, 43.69], [-0.16, 0.09, 42.13], [-9.29, 2.99, 42.13], [-1.68, 4.44, 40.56], [-10.81, 1.54, 40.56], [-0.16, 2.99, 38.99], [-9.29, 0.09, 38.99], [-7.77, 1.54, 37.43], [-10.81, 4.44, 37.43], [-0.16, 0.09, 35.86], [-9.29, 2.99, 35.86], [-1.68, 4.44, 34.29], [-10.81, 1.54, 34.29], [-0.16, 2.99, 32.73], [-9.29, 0.09, 32.73], [-7.77, 1.54, 31.16], [-10.81, 4.44, 31.16], [-0.13, 0.1, 29.64], [-9.26, 3.04, 29.57], [-7.78, 4.46, 27.92], [-10.84, 1.6, 28.07], [-0.49, 2.69, 26.44], [-9.25, 0.32, 26.41], [-11.34, 4.73, 25.68]], "relaxed_positions_A": [[-6.09, 1.3, 7.46], [-8.11, 0.12, 7.37], [-8.11, 2.89, 7.44], [-8.12, 4.57, 9.3], [-6.09, 0.05, 9.37], [-6.09, 2.91, 9.39], [-6.09, 1.25, 11.46], [-8.12, 5.79, 11.42], [-8.12, 2.9, 11.42], [-8.12, 4.54, 13.46], [-6.09, 0.0, 13.46], [-6.09, 2.9, 13.46], [-6.09, 1.25, 15.49], [-8.12, 0.0, 15.49], [-8.12, 2.9, 15.49], [-8.12, 4.54, 17.52], [-6.09, 0.0, 17.52], [-6.09, 2.9, 17.52], [-6.08, 1.26, 19.52], [-8.13, 0.02, 19.53], [-8.08, 2.9, 19.52], [-8.11, 4.56, 21.58], [-6.05, 0.02, 21.51], [-6.02, 2.9, 21.6], [-6.19, 1.31, 23.5], [-8.08, 0.15, 23.39], [-8.17, 2.88, 23.38], [-2.03, 1.3, 7.46], [-4.05, 0.12, 7.37], [-4.05, 2.89, 7.44], [-4.06, 4.57, 9.3], [-2.03, 0.05, 9.37], [-2.03, 2.91, 9.39], [-2.03, 1.25, 11.46], [-4.06, 5.79, 11.42], [-4.06, 2.9, 11.42], [-4.06, 4.54, 13.46], [-2.03, 0.0, 13.46], [-2.03, 2.9, 13.46], [-2.03, 1.25, 15.49], [-4.06, 0.0, 15.49], [-4.06, 2.9, 15.49], [-4.06, 4.54, 17.52], [-2.03, 0.0, 17.52], [-2.03, 2.9, 17.52], [-2.03, 1.26, 19.57], [-4.01, 5.79, 19.57], [-4.07, 2.9, 19.53], [-4.06, 4.54, 21.61], [-2.01, 0.03, 21.74], [-2.11, 2.9, 21.56], [-1.97, 1.21, 23.72], [-4.25, 5.71, 23.7], [-3.87, 2.87, 23.73], [-10.15, 1.3, 7.46], [-12.17, 0.12, 7.37], [-12.17, 2.89, 7.44], [-0.0, 4.57, 9.3], [-10.15, 0.05, 9.37], [-10.15, 2.91, 9.39], [-10.15, 1.25, 11.46], [-0.0, 5.79, 11.42], [-12.18, 2.9, 11.42], [0.0, 4.54, 13.46], [-10.15, 0.0, 13.46], [-10.15, 2.9, 13.46], [-10.15, 1.25, 15.49], [0.0, 0.0, 15.49], [0.0, 2.9, 15.49], [0.0, 4.54, 17.52], [-10.15, 0.0, 17.52], [-10.15, 2.9, 17.52], [-10.16, 1.26, 19.53], [-0.03, 5.78, 19.57], [-0.02, 2.9, 19.56], [-0.01, 4.52, 21.62], [-10.21, 0.02, 21.59], [-10.11, 2.93, 21.48], [-10.05, 1.31, 23.5], [-12.08, 5.66, 23.87], [-0.01, 2.59, 23.15], [-1.68, 1.52, 48.62], [-5.99, 5.58, 48.47], [-3.46, 3.27, 48.47], [-1.68, 4.42, 46.8], [-4.72, 1.53, 46.85], [-6.24, 2.96, 45.24], [-3.2, 0.1, 45.24], [-7.77, 1.53, 43.68], [-4.72, 4.43, 43.68], [-6.25, 0.08, 42.12], [-3.2, 2.98, 42.12], [-7.77, 4.43, 40.55], [-4.72, 1.53, 40.55], [-6.25, 2.98, 38.99], [-3.2, 0.08, 38.99], [-1.68, 1.53, 37.42], [-4.72, 4.43, 37.42], [-6.25, 0.08, 35.85], [-3.2, 2.98, 35.85], [-7.77, 4.43, 34.29], [-4.72, 1.53, 34.29], [-6.25, 2.98, 32.72], [-3.2, 0.08, 32.72], [-1.68, 1.53, 31.15], [-4.72, 4.43, 31.15], [-6.26, 0.07, 29.54], [-3.26, 2.93, 29.64], [-1.66, 4.34, 28.18], [-4.74, 1.55, 27.98], [-6.31, 2.89, 26.29], [-2.81, 0.29, 26.62], [-4.4, 4.45, 25.46], [-7.77, 1.52, 48.62], [-12.08, 5.58, 48.47], [-9.55, 3.27, 48.47], [-7.77, 4.42, 46.8], [-10.81, 1.53, 46.85], [-0.15, 2.96, 45.24], [-9.29, 0.1, 45.24], [-1.68, 1.53, 43.68], [-10.81, 4.43, 43.68], [-0.16, 0.08, 42.12], [-9.29, 2.98, 42.12], [-1.68, 4.43, 40.55], [-10.81, 1.53, 40.55], [-0.16, 2.98, 38.99], [-9.29, 0.08, 38.99], [-7.77, 1.53, 37.42], [-10.81, 4.43, 37.42], [-0.16, 0.08, 35.85], [-9.29, 2.98, 35.85], [-1.68, 4.43, 34.29], [-10.81, 1.53, 34.29], [-0.16, 2.98, 32.72], [-9.29, 0.08, 32.72], [-7.77, 1.53, 31.15], [-10.81, 4.43, 31.15], [-0.14, 0.08, 29.64], [-9.28, 3.01, 29.57], [-7.8, 4.44, 27.91], [-10.85, 1.57, 28.06], [-0.49, 2.7, 26.42], [-9.26, 0.3, 26.4], [-11.36, 4.74, 25.68]], "largest_force_eV_per_A": 0.006}, "notes_on_the_results": {"warnings": ["InAs's bare levels, and so the dipole, are those of its partly filled plane, and may be far from a real surface's. So may the line-up, where the crystals hardly bond.", "r²SCAN all but closes InAs's gap, so its edges are less sure.", "Alone, the slab of InAs has rearranged, moving an atom of In by 1.2 Å. Its bare levels are that slab's, and the work is measured against it."]}, "run_times": ["structure search with the learned potential PET-MAD and D3 (145 atoms): 359 s on 16 vCPUs (AMD EPYC).", "r²SCAN+rVV10 potentials and edges of a bulk crystal in our DFT code, 2 runs (2 to 6 atoms): 4 s each on 16 vCPUs (AMD EPYC).", "HSE06 band edges of a bulk crystal in our DFT code, 2 runs (2 to 6 atoms): 6 to 8 s each on 16 vCPUs (AMD EPYC).", "r²SCAN+rVV10 relaxation of a slab in our DFT code, 5 runs (64 to 145 atoms): 112 to 1,528 s each on 16 vCPUs (Intel Xeon).", "r²SCAN+rVV10 single point of a slab in our DFT code, 5 runs (64 to 145 atoms): 45 to 465 s each on 16 vCPUs (Intel Xeon)."]}